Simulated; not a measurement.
{"formula": "Cu3TaTeSe3", "space_group": "R3m", "property": "spontaneous polarisation and its reversal", "method": {"name": "r²SCAN, with a search for a non-polar structure from which the Berry phase could be followed, at 0 K", "program": "The DFT code, with our own scripts for that search", "known_error": "The error of these figures isn't known, since our tests against measurement counted no such run."}, "notes": ["Of two far references that were found, DFT was given only the one that a learned potential, PET-OMat, chose after relaxing each itself. No value here is the potential's.", "References were sought only in the crystal's primitive cell. An antipolar order that needs a larger cell wasn't tried, and could lie far lower, even below the crystal.", "The search can miss a real ferroelectric, as in our tests it did NaNO₂, which reverses by turning its groups.", "The values leave out spin–orbit coupling.", "The remaining notes are on the crystal's structure and ground state.", "r²SCAN puts Cu's and Ag's filled d levels too high, so such a compound's gap is typically 0.6 to 1.1 eV too narrow, and can close."], "caution": "Some of these results are doubtful; see the notes after them.", "structure": {"cell": {"a": 8.197, "c": 9.766}, "sites": [["Cu", "9b", 0.1654, 0.8346, 0], ["Ta", "3a", 0, 0, 0.1674], ["Te", "3a", 0, 0, 0.4388], ["Se", "9b", 0.1716, 0.8284, 0.7498]], "relaxed_in": "r²SCAN", "starting_structure": "a guess, made by putting other elements into another crystal's structure, and relaxing or resizing it with learned potentials"}, "values": {"spontaneous_polarisation_μC_per_cm2": null, "switching_barrier_upper_bound_meV_per_atom": null, "polar_well_depth_upper_bound_meV_per_atom": null, "ideal_switching_field_upper_bound_MV_per_cm": null}, "ground_state": {"method": "r²SCAN", "program": "dft", "energy_above_hull_meV_per_atom": 0, "magnetic_order": "none"}, "notes_on_the_results": {"notes": ["This run failed a check, so its figures are only in these notes, as calculated, and aren't given as values. The non-polar structure that was found is so distant that, without a firm path to it, it says little of the polar well.", "No polarisation or barrier is given. The reference is a non-polar structure halfway to the reversed crystal, but it has no gap, or one under 0.15 eV, in r²SCAN (whose gaps are usually too narrow). Each atom is taken straight to a nearby place of its kind in the reversed copy, so routes on which a group turns far, and most on which layers slide, aren't tried.", "Relaxed with its symmetry held, the reference has space group R32, and came out 421 meV per atom above the crystal.", "With its own axes and origin, it has a = 7.443 Å and c = 9.36 Å, with Cu at 9d (0.3957, 0, 0), Ta at 3a (0, 0, 0), Te at 3b (0, 0, 0.5) and Se at 9e (0.5347, 0, 0.5).", "The reference lies so high that it says little of how firmly the crystal is polar, and no depth is given for the polar well.", "The search found only far references, which take a large shear, or a shift of over 1.2 Å for some atom or 0.56 Å as a root mean square. A real crystal may well not switch by so long a route."]}, "run_times": {"this_property": ["The learned potential PET-OMat, screening of polarisation-switching paths (8 atoms, 2 paths): 10 s on 4 vCPUs (AMD EPYC).", "r²SCAN relaxation, 2 runs (8 atoms): 12 s (54 k-points, 12 steps) and 14 s (256 k-points, 6 steps) on 4 vCPUs (AMD EPYC).", "r²SCAN single point (8 atoms, 686 k-points): 12 s on 4 vCPUs (AMD EPYC).", "Together these used 3.2 vCPU-minutes."]}}